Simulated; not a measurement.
{"formula": "AgPS2", "space_group": "R-3", "property": "Bader charges", "method": {"name": "r²SCAN, with Bader's analysis of the density", "program": "our DFT code", "known_error": "In our tests on over 100 crystals, our DFT code's and VASP's mean charges of an element differed by 0.01 e in the median, and by about 0.3 e at most, in perchlorates, where our DFT code's match a calculation with all the electrons."}, "notes": ["Sites are numbered by element in the order of the structure's list, and are given only where an element's atoms differ by 0.05 e or more.", "A Bader charge is not an oxidation state: in a salt it's usually smaller, and in an alloy it also counts how the atoms share the space.", "Our own script averages the atoms' charges, and gives any maximum of the density on a bond between two like atoms of a non-metal or metalloid to those atoms.", "The remaining notes are on the crystal's structure and ground state.", "r²SCAN puts Cu's and Ag's filled d levels too high, so such a compound's gap is typically 0.6 to 1.1 eV too narrow, and can close."], "caution": "The crystal's structure or ground state is in some doubt; see the notes after the results.", "structure": {"cell": {"a": 13.562, "c": 9.632}, "sites": [["Ag", "18f", 0.0061, 0.4163, 0.3172], ["P", "18f", 0.0421, 0.16, 0.2864], ["S", "18f", 0.0296, 0.444, 0.8322], ["S", "18f", 0.041, 0.1576, 0.8182]], "relaxed_in": "r²SCAN", "starting_structure": "a guess, made by putting other elements into another crystal's structure, and relaxing or resizing it with learned potentials"}, "values": {"mean_charges_e": {"Ag": 0.48, "P": 0.83, "S": -0.66}, "charges_of_unlike_sites_e": {"S1": -0.71, "S2": -0.6}, "mean_basin_volumes_Å3": {"Ag": 20.0, "P": 19.6, "S": 22.8}}, "ground_state": {"method": "r²SCAN", "program": "our DFT code", "energy_above_hull_meV_per_atom": 68, "magnetic_order": "none"}, "notes_on_the_results": {"notes": ["The remaining notes are on the crystal's structure and ground state.", "Learned potentials relaxed some other structures of this formula and put them higher, and DFT didn't calculate them, so one may still be lower."]}, "run_times": {"this_property": ["Our DFT code, r²SCAN single point with Bader charges (24 atoms, 100 k-points): 18 s on 16 vCPUs (Intel Xeon)."]}}